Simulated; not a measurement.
{"formula": "La2Ru3RhGe4", "space_group": "P-4m2", "property": "plasma frequency and Fermi velocity", "method": {"name": "r²SCAN", "program": "The DFT code and BoltzTraP2 26.3.1", "known_error": "In our tests on 28 metals, its plasma frequencies missed the measured ones by 13% in the median and were mostly too high, most of all in the magnets Fe and FeSn, at 1.7 and 2.6 times the measured."}, "notes": ["BoltzTraP2 interpolated the bands from 276 irreducible k-points. The sums over the Fermi surface are at 300 K, without spin–orbit coupling. The plasma frequency is Drude's, unscreened. All electrons are taken to have one mean free path λ, which isn't calculated. Correlations that make electrons heavier are left out."], "structure": {"cell": {"a": 4.278, "c": 10.272}, "sites": [["La", "2g", 0, 0.5, 0.2453], ["Ru", "1a", 0, 0, 0], ["Ru", "1b", 0.5, 0.5, 0], ["Ru", "1c", 0.5, 0.5, 0.5], ["Rh", "1d", 0, 0, 0.5], ["Ge", "2g", 0, 0.5, 0.6167], ["Ge", "2g", 0, 0.5, 0.887]], "relaxed_in": "r²SCAN", "starting_structure": "a guess, made by putting other elements into another crystal's structure, and relaxing or resizing it with learned potentials"}, "values": {"plasma_frequency_eV": 3.71, "rms_fermi_velocity_1e5_m_per_s": 4.95, "resistivity_times_mean_free_path_1e-16_ohm_m2": 19.4, "lowest_plasma_frequency_eV": 3.03, "highest_plasma_frequency_eV": 4.8, "resistivity_times_mean_free_path_along_best_axis_1e-16_ohm_m2": 13.5, "resistivity_times_mean_free_path_along_worst_axis_1e-16_ohm_m2": 24.9}, "ground_state": {"method": "r²SCAN", "program": "dft", "energy_above_hull_meV_per_atom": 0, "magnetic_order": "none"}, "notes_on_the_results": {"notes": ["The plasma frequency is 3.03 eV in the ab plane and 4.80 along c, with a root mean square of 3.71. On their own k-mesh, these sums have 0.40 states per eV and atom at the Fermi level.", "The resistivity times λ is 24.9 × 10⁻¹⁶ Ω m² in the ab plane and 13.5 along c, with a harmonic mean of 19.4."]}, "run_times": {"this_property": ["r²SCAN single point with band energies (10 atoms, 256 k-points, bands at 50 k-points): 29 s on 4 vCPUs (AMD EPYC).", "r²SCAN single point with band energies, 4 runs (10 atoms, 256 k-points): from 14 s (bands at 126 k-points) to 33 s (bands at 320 k-points) on 16 vCPUs (AMD EPYC), summing to 99 s.", "BoltzTraP2, band interpolation and Boltzmann transport, 3 runs (10 atoms, 7 bands): from 4 s (50 irreducible k-points) to 6 s (276 irreducible k-points) on 4 vCPUs (AMD EPYC), summing to 14 s.", "Together these used 29 vCPU-minutes."]}}